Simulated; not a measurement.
{"title": "Diffusion of P through IrAl, as an interstitial", "series": ["Light impurities in IrAl, between the sites", "P in intermetallic compounds, between the sites"], "method": "Plane-wave PAW DFT in VASP 6.6.1, in a neutral periodic cell of the ideal crystal, of fixed size, with no spin–orbit coupling. The supercells have no spin, though PBEsol tested the guest's main structures for a moment. The learned potentials PET-OMat-S 1.0 and PET-MAD-S 1.6 proposed structures and shaped the optimiser's steps, and give none of the values. r²SCAN relaxed them with quicker settings: a coarse 2×2×2 k-mesh, a smearing of 0.2 eV, a cutoff of 400 eV, and softer PAW datasets, some with fewer semicore shells. Those also gave the guest's force constants, by central differences with the host held still. Its final energies are single points at 500 eV, with the recommended or harder datasets, on a 5×5×5 mesh in the coarse mesh's density (Harris's energy), extrapolated from a smearing of 0.1 eV to none. For those each structure was given any symmetry that it had within 0.1 Å, and stretched to those datasets' lattice, which was relaxed at 800 eV. r²SCAN+rVV10, PBEsol and RPBE gave single points at those structures on the coarse mesh, stretched to each one's own lattice (for r²SCAN+rVV10 only to first order, by the pressure), and take r²SCAN's correction for the mesh and its force constants. Each relaxed its own gases and elements.", "search": "Between them the potentials found 7 forms and tried 45 paths. r²SCAN's runs on those that could matter numbered 5 for single points, 1 for relaxations and 1 for searches for saddles. Each new saddle that converged was followed down to its ends. Twenty random cases were searched again, harder and from another seed but with the same potentials. They gave no path that was over 0.02 eV (1%) lower. The guest may push out a host atom that stays near, but the crystal has no other defect. In a real film, grain boundaries are often much faster than the lattice.", "definitions": "A migration barrier is the highest saddle of the lowest path found on which the guest can travel without end in those directions, over its lowest form. Directions are on the conventional cell's three axes. The diffusivity is a lone interstitial's, from harmonic transition-state theory for each hop found, summed over the crystal's network of them. It counts only the guest's own vibrations, and leaves out the host's, tunnelling, recrossing, expansion, melting and changes of phase. The theory fails where a barrier is under a few kT, and an error of 0.1 eV is 0.75 decades at 400 °C. The activation energy and D₀ are those of the tangent to ln D against 1/kT. The permeability is the interstitials' steady flux times a film's thickness, with 1 bar of each named gas on one side and no guest on the other. It assumes a dilute solution, surfaces in equilibrium with the gases, and that no compound of the guest forms, so under a reactive gas it's only a coefficient, to be scaled down to the guest's real activity. A relaxation volume is the defect's swelling of the crystal at a fixed shape: the rise in the cell's pressure times its volume, over the bulk modulus for an even scaling of the perfect crystal. A free crystal's can differ much where the crystal is anisotropic or its atoms shift under pressure, and a small one even in sign. The strain energy is roughly what the even swelling would release, and hasn't been taken off.", "known_errors": "We found no sound measurement for this sort of guest and host, so these values are unchecked. In tests, a still finer mesh moved barriers by up to 0.04 eV (3%) in eight cases, harder datasets at 600 eV by up to 0.01 eV (1%) in six, and a self-consistent density by as much in five. The fine mesh's own correction can be 0.2 eV (about 10%), so the path that the coarse one chose may not be quite the lowest. The cell's size wasn't tested. Relaxation volumes come from the coarse mesh, and were up to 12% off for five interstitials, and probably about 20% for copper's vacancy, though one doubtful test gave 50%. A hop that seemed to lie well under the highest had only one single point, which can miss its top.", "doubts": ["Some of these results are doubtful; see the notes after them."], "host": {"name": "IrAl", "structure": "CsCl type", "space_group": "Pm-3m (221)", "r²SCAN lattice constants, Å": [2.994, 2.994, 2.994], "r²SCAN bulk modulus, under a uniform stretch with no relaxation, GPa": 253, "supercell": "108 sites, about 13 Å or more from their images", "formation energy, eV per atom": {"r²SCAN": -1.07, "r²SCAN+rVV10": -1.06, "PBEsol": -0.94, "RPBE": -0.94}, "r²SCAN mean Bader charges, e": {"Ir": -2.25, "Al": 2.25}}, "traps": "In r²SCAN, the Al vacancy binds this guest by 4.43 eV. In r²SCAN, the Ir vacancy binds this guest by 3.91 eV. With vacancies in equilibrium, r²SCAN has at most about 10^-24 of the guests as interstitials at 400 °C. So a measured diffusivity would be that much lower, unless the guest moves faster with vacancies, which wasn't calculated. Such traps lower the effective diffusivity, but not the steady permeation by interstitials.", "values": {"migration barrier in all three dimensions, eV": {"static": {"r²SCAN": 0.63, "r²SCAN+rVV10": 0.63, "PBEsol": 0.64, "RPBE": 0.6}, "with zero-point energies": {"r²SCAN": 0.61, "r²SCAN+rVV10": 0.61, "PBEsol": 0.62, "RPBE": 0.58}}, "agreement": "r²SCAN, r²SCAN+rVV10, PBEsol and RPBE put the lowest static barrier from 0.60 to 0.64 eV, a spread of 6% of r²SCAN's value.", "diffusivity": {"log₁₀ D, with D in m²/s": {"100 °C": {"r²SCAN": -15.4, "r²SCAN+rVV10": -15.4, "PBEsol": -15.5, "RPBE": -15.0}, "400 °C": {"r²SCAN": -11.6, "r²SCAN+rVV10": -11.6, "PBEsol": -11.7, "RPBE": -11.4}, "800 °C": {"r²SCAN": -9.8, "r²SCAN+rVV10": -9.8, "PBEsol": -9.9, "RPBE": -9.7}}, "activation energy at 400 °C, eV": {"r²SCAN": 0.63, "r²SCAN+rVV10": 0.63, "PBEsol": 0.64, "RPBE": 0.6}, "log₁₀ D₀ at 400 °C, with D₀ in m²/s": {"r²SCAN": -6.9, "r²SCAN+rVV10": -6.9, "PBEsol": -6.9, "RPBE": -6.9}}, "log₁₀ of the permeability, in atoms m⁻¹ s⁻¹": {"under P₂": {"100 °C": {"r²SCAN": -72.6, "r²SCAN+rVV10": -71.2, "PBEsol": -62.5, "RPBE": -63.2}, "400 °C": {"r²SCAN": -32.4, "r²SCAN+rVV10": -31.6, "PBEsol": -26.8, "RPBE": -27.1}, "800 °C": {"r²SCAN": -13.7, "r²SCAN+rVV10": -13.2, "PBEsol": -10.1, "RPBE": -10.4}}, "under PH₃ and H₂": {"100 °C": {"r²SCAN": -79.0, "r²SCAN+rVV10": -77.6, "PBEsol": -70.2, "RPBE": -67.4}, "400 °C": {"r²SCAN": -33.4, "r²SCAN+rVV10": -32.7, "PBEsol": -28.6, "RPBE": -27.0}, "800 °C": {"r²SCAN": -12.2, "r²SCAN+rVV10": -11.7, "PBEsol": -9.2, "RPBE": -8.2}}}}, "the lowest form, in r²SCAN": {"form": "The guest lies 1.57 Å from the nearest site, which is one of Al.", "guest's nearest atoms' distances, Å": {"Al": [2.11, 2.11], "Ir": [2.19, 2.19, 2.49, 2.49]}, "guest's Bader charge, e": -0.99, "guest's Bader volume, Å³": 14.0, "quanta of the guest's vibrations, meV": [45, 62, 64], "relaxation volume, Å³": 25.4, "strain energy of the fixed cell, eV": 0.35, "atoms around the guest (x y z from it, Å)": "Al -0.60 0.00 2.02; Al -0.60 0.00 -2.02; Ir 1.11 -1.88 0.00; Ir 1.11 1.88 0.00; Ir -1.97 1.53 0.00; Ir -1.97 -1.53 0.00; Al 2.44 0.00 -1.44; Al 2.44 0.00 1.44; Al -0.49 -3.06 -1.54; Al -0.49 -3.06 1.54; Al -0.49 3.06 -1.54; Al -0.49 3.06 1.54"}, "the highest saddle for travel in all three dimensions, in r²SCAN": {"on a hop in which": "the guest moves 1.44 Å", "form": "The guest lies 1.18 Å from the nearest site, which is one of Al. Site with no atom of its own within 0.7 Å: Al (1.2 Å from the guest). An atom of Al (2.1 Å from the guest) lies off the sites, or shares one.", "guest's nearest atoms' distances, Å": {"Al": [2.06, 2.43, 2.43], "Ir": [2.13, 2.13]}, "guest's Bader charge, e": -0.81, "guest's Bader volume, Å³": 13.9, "quanta of the guest's vibrations across the path, meV": [68, 69], "relaxation volume, Å³": 26.0, "strain energy of the fixed cell, eV": 0.37, "atoms around the guest (x y z from it, Å)": "Al -1.46 0.00 -1.46; Ir 0.71 -1.88 0.71; Ir 0.71 1.88 0.71; Al -0.85 0.00 2.28; Al 2.28 0.00 -0.85; Ir -2.32 1.54 0.67; Ir -2.32 -1.54 0.67; Ir 0.67 1.54 -2.32; Ir 0.67 -1.54 -2.32; Al 2.12 0.00 2.12; Al -0.86 -3.11 -0.86; Al -0.86 3.11 -0.86"}, "path": {"about": "These hops can be repeated without end, with any steps between forms that differ by under 0.35 Å, which are taken to have no barrier and aren't listed. Energies here are r²SCAN's with the quicker settings, which can be 0.1 eV or more off, over form A, which is the lowest. A form with no energy wasn't fully relaxed in DFT, and its shape may be a learned potential's.", "forms": {"A": {"energy, eV": 0.0, "form": "The guest lies 1.57 Å from the nearest site, which is one of Al.", "guest's nearest atoms' distances, Å": {"Al": [2.11, 2.11], "Ir": [2.19, 2.19, 2.49, 2.49]}}}, "hops": [{"from": "A", "to": "A", "top, eV": null, "note": "No saddle was shown to join these forms. The path is a learned potential's or a straight one, which DFT checked only by single points."}, {"from": "A", "to": "A", "in which": "the guest moves 1.44 Å", "top, eV": 0.61}]}, "notes_on_the_results": {"doubts": ["In r²SCAN, vacancies of all its elements, in the crystal's own proportions, cost only -0.02 eV each. So the real crystal is probably full of them, and the ideal one may describe it poorly.", "The fixed cell holds 0.35 eV of strain with the lowest interstitial, and in a larger one its energy would probably be lower by half of that or more.", "The fixed cell holds 0.37 eV of strain with the highest saddle, and in a larger one its energy would probably be lower by half of that or more."]}, "run_times": ["a perfect crystal, relaxed in r²SCAN in VASP, 4 runs (1 to 2 atoms): 28 to 86 s each on 32 vCPUs (AMD EPYC, Intel Xeon).", "a perfect crystal, relaxed in PBEsol in VASP, 3 runs (1 to 2 atoms): 27 to 42 s each on 32 vCPUs (AMD EPYC).", "a perfect crystal, relaxed in RPBE in VASP, 3 runs (1 to 2 atoms): 27 to 52 s each on 32 vCPUs (AMD EPYC).", "a perfect crystal, relaxed in r²SCAN+rVV10 in VASP, 3 runs (1 to 2 atoms): 52 to 92 s each on 32 vCPUs (AMD EPYC, Intel Xeon).", "a reference gas, relaxed in r²SCAN in VASP, with its vibrations, 3 runs (2 to 4 atoms): 186 to 377 s each on 16 vCPUs (AMD EPYC).", "a reference gas, relaxed in PBEsol in VASP, with its vibrations, 3 runs (2 to 4 atoms): 65 to 195 s each on 16 vCPUs (AMD EPYC, Intel Xeon).", "a reference gas, relaxed in RPBE in VASP, with its vibrations, 3 runs (2 to 4 atoms): 90 to 153 s each on 16 vCPUs (AMD EPYC).", "a reference gas, relaxed in r²SCAN+rVV10 in VASP, with its vibrations, 3 runs (2 to 4 atoms): 446 to 859 s each on 16 vCPUs (AMD EPYC).", "single points in r²SCAN and r²SCAN+rVV10 in VASP, with Bader charges by critic2, and r²SCAN's levels on the fine mesh, 3 runs (108 to 109 atoms): 1,944 to 4,649 s each on 32 vCPUs (AMD EPYC, Intel Xeon).", "a PBEsol single point in VASP, on the coarse mesh, 3 runs (108 to 109 atoms): 503 to 609 s each on 16 vCPUs (AMD EPYC, Intel Xeon).", "a RPBE single point in VASP, on the coarse mesh, 3 runs (108 to 109 atoms): 489 to 514 s each on 16 vCPUs (AMD EPYC).", "a search for forms and paths with the learned potential PET-OMat-S 1.0, which only proposes structures (109 atoms): 302 s on 8 vCPUs (Intel Xeon).", "a search for forms and paths with the learned potential PET-MAD-S 1.6, which only proposes structures (109 atoms): 369 s on 8 vCPUs (Intel Xeon).", "the choice of the next runs, with any further paths from the learned potential PET-OMat-S 1.0, 3 runs: 2 to 3 s each on 4 vCPUs (AMD EPYC, Intel Xeon).", "a r²SCAN single point in VASP, to screen a proposed structure, 5 runs (109 atoms): 532 to 798 s each on 16 vCPUs (AMD EPYC, Intel Xeon).", "a r²SCAN relaxation in VASP, with the guest's force constants (109 atoms): 1,804 s on 32 vCPUs (Intel Xeon).", "a r²SCAN search for a saddle in VASP, with the guest's force constants and a descent to its ends (109 atoms): 2,325 s on 32 vCPUs (AMD EPYC).", "PBEsol single points in VASP, with and without spin, 2 runs (109 atoms): 968 to 1,261 s each on 16 vCPUs (AMD EPYC)."]}